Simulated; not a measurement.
{"property": "how strain changes a point defect's energies", "host": "θ-Al2O3", "formula": "Al2O3", "defect": "Ga on a site of Al paired with N on a site of O", "symbol": "Ga_Al–N_O", "method": "Plane-wave PAW DFT, in a supercell of 190 sites with one k-point away from Γ, Gaussian smearing of 0.01 eV and no symmetry, at 0 K and without vibrations, dispersion or spin–orbit coupling. Each charge starts from its own lowest site, structure and spin, which a search of many sites, rebonded shapes and random moves had found in r²SCAN and HSE06, without strain and with an older build. HSE06 relaxed the atoms to 0.005 eV/Å without strain, and to 0.01 at each strain of the series. DD-r²SCAN and r²SCAN each moved the atoms again, without strain. Each method has its own lattice and elastic constants, and its cutoff's middle is 510 eV in HSE06, 570 eV in DD-r²SCAN and 570 eV in r²SCAN. DD-r²SCAN is a dielectric-dependent global hybrid on r²SCAN, whose 33.2% of exact exchange is the inverse of r²SCAN's optical permittivity. Each relaxed cell was searched for lower electronic states, with an open shell's net spin held. A strained one starts from the unstrained structure and magnetic order, so another form may come lower under strain. Dipoles come from the stress less the perfect supercell's, averaged over the defect's own symmetry. Charged formation energies have Kumagai and Oba's correction, with r²SCAN's static permittivity and its slope in the strain. Their dipoles take the band edge's own slope, in place of the program's estimated offset.", "known_error": "Against measurements, and as a share of their mean size, HSE06 missed the volumes of 12 dopants in Si, Ge, GaAs and diamond by 20% on average, the pressure shifts of 16 levels in Si, Ge, GaAs and InP by 19%, and the traceless dipoles of 6 defects in Si and diamond by 26%, with every clear sign right. Most of those levels' shifts are largely the band's own. No other host was checked, and so no oxide or nitride.", "definitions": "Strain and stress are positive in tension. The conventional cell's a lies along x and its b in the plane of x and y, and tensors are listed as xx, yy, zz, yz, xz and xy. The elastic dipole is minus the formation energy's slope in the strain, with the atoms' chemical potentials fixed. The relaxation volume is that energy's slope in the pressure, where 1 Å³ is 6.24 meV/GPa. It's the crystal's change of volume at a fixed number of sites. An atom's listed neighbours are only its nearest, and may leave out bonds that are over about a tenth longer. A charged defect's values depend on where its electrons go, and have the Fermi level tied to the valence band's top unless they name the conduction band. Where a strain splits either edge, dipoles and slopes take its mean, while the series takes the highest valence state and the lowest conduction one. Under biaxial strain the crystal is a film on the named plane with a free face, and under uniaxial stress a bar along the named direction with free sides, both by linear elasticity. The values hold only for the printed form and its copies under the host's symmetry. Any form on an unlike site or along an unlike bond wasn't strained, though it can lie close in energy and have slopes of the other sign.", "notes": ["By the search it can also take the charge +3, at which it wasn't strained.", "All the methods share a supercell and k-point that needn't have the host's symmetry. Where an unpaired electron has nearly equal orbitals to choose from, that can pick one or turn the dipole."], "host_crystal": {"space_group": "C2/m", "a_b_c_Å": {"HSE06": [11.802, 2.908, 5.615], "DD-r²SCAN": [11.706, 2.886, 5.578], "r²SCAN": [11.809, 2.91, 5.621]}, "β_in_HSE06_degrees": 104.1, "volume_per_atom_Å3": {"HSE06": 9.35, "DD-r²SCAN": 9.14, "r²SCAN": 9.37}, "bulk_modulus_GPa": {"HSE06": 203, "DD-r²SCAN": 219, "r²SCAN": 203}, "elastic_constants_in_HSE06_GPa": {"C11": 295, "C12": 123, "C13": 148, "C15": -30, "C22": 427, "C23": 72, "C25": 16, "C33": 443, "C35": 16, "C44": 81, "C46": 23, "C55": 112, "C66": 132}, "band_gap_eV": {"HSE06": 6.6, "DD-r²SCAN": 8.9, "r²SCAN": 5.57}, "gap_under_pressure_meV_per_GPa": {"HSE06": 45.4, "DD-r²SCAN": 45.2, "r²SCAN": 44.9}, "dipole_to_add_per_unit_charge_for_the_conduction_band_in_HSE06_eV": [8.7, 9.1, 10.5, 0.0, -1.7, 0.0]}, "states": [{"charge": 1, "net_spin_μB": 0, "structure_in_HSE06": {"point_group_within_0.1_Å": "1", "in_words": "One Ga has 3 O at 1.81 to 1.86 Å and 1 N at 1.93 Å, and lies on a site of Al, which in the perfect crystal has 4 neighbours at a mean 1.76 Å. One N has 1 O at 1.54 Å, 2 Al at 1.91 to 1.99 Å and 1 Ga at 1.93 Å, and lies 0.57 Å from a site of O, which in the perfect crystal has 3 neighbours at a mean 1.79 Å. The host's other largest moves are O by 0.59 Å.", "nearest_atoms_Å": ["Ga -0.45 0.76 -0.40", "N 0.45 -0.76 0.40", "O 0.12 -0.72 1.91", "O -0.82 0.73 -2.17", "O 0.54 2.27 -0.14", "O -1.83 0.75 0.84", "Al -0.47 -2.23 -0.39", "Al 2.43 -0.72 0.22"]}, "Bader_charges_and_volumes_in_HSE06": "Ga +1.92 e and 8.3 Å³; N -1.19 e and 11.7 Å³; the perfect host's Al +2.58 e and 3.3 Å³; the perfect host's O -1.72 e and 13.4 Å³", "elastic_dipole_eV": {"HSE06": [14.7, 8.9, -4.8, -0.6, 1.4, 0.2], "DD-r²SCAN": [15.5, 9.2, -5.2, -0.6, 1.5, 0.2], "r²SCAN": [14.3, 8.9, -4.6, -0.6, 1.4, 0.2]}, "relaxation_volume_Å3": {"HSE06": 6.2, "DD-r²SCAN": 6.0, "r²SCAN": 6.0}, "relaxation_volume_with_the_Fermi_level_at_the_conduction_band_Å3": {"HSE06": 13.5, "DD-r²SCAN": 13.2, "r²SCAN": 13.2}, "slopes_of_the_formation_energy": {"meV_per_%_of_biaxial_strain": {"(0 0 1)": {"HSE06": -263, "DD-r²SCAN": -276, "r²SCAN": -258}}, "meV_per_%_of_strain_under_uniaxial_stress": {"[1 0 0]": {"HSE06": -145, "DD-r²SCAN": -153, "r²SCAN": -140}}}}, {"charge": 0, "net_spin_μB": 1, "structure_in_HSE06": {"point_group_within_0.04_Å": "1", "in_words": "One Ga has 3 O at 1.82 to 1.86 Å and 1 N at 1.85 Å, and lies on a site of Al, which in the perfect crystal has 4 neighbours at a mean 1.76 Å. One N has 2 Al at 1.82 to 1.90 Å and 1 Ga at 1.85 Å, and lies on a site of O, which in the perfect crystal has 3 neighbours at a mean 1.79 Å. The largest moments, in μB, are 0.74 on N.", "nearest_atoms_Å": ["Ga -0.50 0.76 -0.16", "N 0.50 -0.76 0.17", "O -0.93 0.76 -1.93", "O 0.49 2.28 0.13", "Al -0.53 -2.23 -0.17", "O -1.83 0.76 1.14", "Al 2.37 -0.71 0.47"]}, "Bader_charges_and_volumes_in_HSE06": "Ga +1.91 e and 8.2 Å³; N -1.50 e and 13.5 Å³", "elastic_dipole_eV": {"HSE06": [6.9, 7.1, 3.8, -0.1, 0.4, 0.0], "DD-r²SCAN": [7.1, 7.4, 4.2, -0.1, 0.4, 0.0], "r²SCAN": [6.8, 7.0, 3.6, -0.1, 0.4, 0.0]}, "relaxation_volume_Å3": {"HSE06": 4.9, "DD-r²SCAN": 4.7, "r²SCAN": 4.7}, "slopes_of_the_formation_energy": {"meV_per_%_of_biaxial_strain": {"(0 0 1)": {"HSE06": -122, "DD-r²SCAN": -124, "r²SCAN": -122}}, "meV_per_%_of_strain_under_uniaxial_stress": {"[1 0 0]": {"HSE06": -41, "DD-r²SCAN": -41, "r²SCAN": -41}}}}, {"charge": -1, "net_spin_μB": 0, "structure_in_HSE06": {"point_group_within_0.1_Å": "m", "in_words": "One Ga has 1 N at 1.81 Å and 3 O at 1.85 to 1.86 Å, and lies on a site of Al, which in the perfect crystal has 4 neighbours at a mean 1.76 Å. One N has 1 Ga at 1.81 Å and 3 Al at 1.87 to 1.90 Å, and lies on a site of O, which in the perfect crystal has 4 neighbours at a mean 1.93 Å.", "nearest_atoms_Å": ["Ga 0.65 0.00 -0.63", "N -0.65 0.00 0.63", "O 0.30 0.00 -2.45", "O 1.70 1.52 -0.41", "O 1.70 -1.52 -0.41", "Al -2.39 0.00 -0.07", "Al -0.77 1.41 1.90", "Al -0.77 -1.41 1.91"]}, "Bader_charges_and_volumes_in_HSE06": "Ga +1.88 e and 8.2 Å³; N -2.16 e and 13.5 Å³", "elastic_dipole_eV": {"HSE06": [8.3, 7.6, 6.8, 0.0, -0.9, 0.0], "DD-r²SCAN": [8.5, 7.9, 7.2, 0.0, -0.9, 0.0], "r²SCAN": [8.2, 7.5, 6.6, 0.0, -0.7, 0.0]}, "relaxation_volume_Å3": {"HSE06": 6.0, "DD-r²SCAN": 5.8, "r²SCAN": 6.0}, "relaxation_volume_with_the_Fermi_level_at_the_conduction_band_Å3": {"HSE06": -1.2, "DD-r²SCAN": -1.4, "r²SCAN": -1.2}, "slopes_of_the_formation_energy": {"meV_per_%_of_biaxial_strain": {"(0 0 1)": {"HSE06": -123, "DD-r²SCAN": -126, "r²SCAN": -123}}, "meV_per_%_of_strain_under_uniaxial_stress": {"[1 0 0]": {"HSE06": -40, "DD-r²SCAN": -40, "r²SCAN": -41}}}}], "levels": [{"transition": "(+1/0)", "above_the_valence_band_eV": {"HSE06": 1.34, "DD-r²SCAN": 2.13, "r²SCAN": 0.28}, "growth_of_its_distance_from_the_valence_band_meV_per_GPa": {"HSE06": -8, "DD-r²SCAN": -8, "r²SCAN": -8}, "growth_of_its_distance_from_the_conduction_band_meV_per_GPa": {"HSE06": 54, "DD-r²SCAN": 53, "r²SCAN": 53}}, {"transition": "(0/-1)", "notes": ["These charges' lowest forms are different centres, on unlike sites, along unlike axes or with their parts exchanged. So this level and its shifts hold only if the defect can move from one to the other."], "above_the_valence_band_eV": {"HSE06": 2.61, "DD-r²SCAN": 3.92, "r²SCAN": 1.86}, "growth_of_its_distance_from_the_valence_band_meV_per_GPa": {"HSE06": 7, "DD-r²SCAN": 7, "r²SCAN": 8}, "growth_of_its_distance_from_the_conduction_band_meV_per_GPa": {"HSE06": 38, "DD-r²SCAN": 38, "r²SCAN": 37}}], "agreement_of_the_methods": "Each of the defect's volumes and slopes has 3 methods. Of the 15 that aren't close to zero, they agree on every sign, and their range is a median 3% of the largest size. They agree on the order of the charges' volumes.", "series_in_HSE06": {"hydrostatic_pressure": {"volume_change_%": [-1.5, 0.0, 1.5], "pressure_GPa": [3.14, 0.0, -2.96], "band_gap_eV": [6.74, 6.601, 6.464], "charge_+1": {"change_in_formation_energy_meV": [118, 0, -115], "the_same_at_the_conduction_band_meV": [257, 0, -252], "mean_distance_from_Ga_to_its_3_nearest_O_Å": [1.823, 1.83, 1.837], "mean_distance_from_N_to_its_1_nearest_O_Å": [1.542, 1.543, 1.546]}, "charge_0": {"change_in_formation_energy_meV": [94, 0, -92], "mean_distance_from_Ga_to_its_3_nearest_O_Å": [1.832, 1.839, 1.846], "mean_distance_from_N_to_its_2_nearest_Al_Å": [1.852, 1.861, 1.869]}, "charge_-1": {"change_in_formation_energy_meV": [116, 0, -114], "mean_distance_from_Ga_to_its_1_nearest_N_Å": [1.801, 1.809, 1.818], "mean_distance_from_N_to_its_1_nearest_Ga_Å": [1.801, 1.809, 1.818]}, "(+1/0)_above_the_valence_band_eV": [1.318, 1.342, 1.365], "(0/-1)_between_different_centres_above_the_valence_band_eV": [2.634, 2.611, 2.589]}, "biaxial_strain_on_(0 0 1)": {"strain_%": [-2.0, -1.0, 0.0, 1.0, 2.0], "stress_GPa": [-8.42, -4.26, 0.0, 4.25, 8.42], "volume_change_per_unit_strain": 1.5, "band_gap_eV": [6.832, 6.719, 6.601, 6.475, 6.341], "rise_of_the_valence_top_beyond_its_mean_slope_meV": [-4, 0, 0, 0, -1], "charge_+1": {"change_in_formation_energy_meV": [537, 265, 0, -260, -515], "the_same_at_the_conduction_band_meV": [768, 383, 0, -385, -775], "mean_distance_from_Ga_to_its_3_nearest_O_Å": [1.82, 1.825, 1.83, 1.835, 1.841], "mean_distance_from_N_to_its_1_nearest_O_Å": [1.547, 1.545, 1.543, 1.542, 1.542]}, "charge_0": {"change_in_formation_energy_meV": [229, 119, 0, -124, -251], "mean_distance_from_Ga_to_its_3_nearest_O_Å": [1.83, 1.834, 1.839, 1.844, 1.85], "mean_distance_from_N_to_its_2_nearest_Al_Å": [1.842, 1.851, 1.861, 1.872, 1.883]}, "charge_-1": {"change_in_formation_energy_meV": [254, 124, 0, -121, -240], "mean_distance_from_Ga_to_its_1_nearest_N_Å": [1.797, 1.803, 1.809, 1.816, 1.823], "mean_distance_from_N_to_its_1_nearest_Ga_Å": [1.797, 1.803, 1.809, 1.816, 1.823]}, "(+1/0)_above_the_valence_band_eV": [1.034, 1.196, 1.342, 1.477, 1.606], "(0/-1)_between_different_centres_above_the_valence_band_eV": [2.636, 2.616, 2.611, 2.614, 2.622]}, "uniaxial_stress_along_[1 0 0]": {"strain_%": [-1.0, 0.0, 1.0], "stress_GPa": [-2.06, 0.0, 2.1], "volume_change_per_unit_strain": 0.44, "band_gap_eV": [6.627, 6.601, 6.574], "charge_+1": {"change_in_formation_energy_meV": [146, 0, -143], "the_same_at_the_conduction_band_meV": [172, 0, -169], "mean_distance_from_Ga_to_its_3_nearest_O_Å": [1.828, 1.83, 1.832], "mean_distance_from_N_to_its_1_nearest_O_Å": [1.546, 1.543, 1.541]}, "charge_0": {"change_in_formation_energy_meV": [40, 0, -41], "mean_distance_from_Ga_to_its_3_nearest_O_Å": [1.838, 1.839, 1.841], "mean_distance_from_N_to_its_2_nearest_Al_Å": [1.856, 1.861, 1.866]}, "charge_-1": {"change_in_formation_energy_meV": [40, 0, -39], "mean_distance_from_Ga_to_its_1_nearest_N_Å": [1.807, 1.809, 1.812], "mean_distance_from_N_to_its_1_nearest_Ga_Å": [1.807, 1.809, 1.812]}, "(+1/0)_above_the_valence_band_eV": [1.236, 1.342, 1.443], "(0/-1)_between_different_centres_above_the_valence_band_eV": [2.611, 2.611, 2.613]}}, "run_times": ["HSE06 relaxation and search for lower states of the perfect supercell, in the DFT code (190 atoms): 25 s on one H200.", "HSE06 relaxation and search for lower states, in the DFT code, 3 runs (190 atoms): 25 to 35 s each on one H100.", "HSE06 relaxations and searches for lower states under strain of the perfect supercell, in the DFT code, 3 runs (190 atoms): 43 to 73 s each on one H200.", "HSE06 relaxations and searches for lower states under strain, in the DFT code, 3 runs (190 atoms): 146 to 167 s each on one H100.", "DD-r²SCAN relaxation and search for lower states of the perfect supercell, in the DFT code (190 atoms): 34 s on one H200.", "DD-r²SCAN relaxation and search for lower states, in the DFT code, 3 runs (190 atoms): 34 to 42 s each on one H100.", "r²SCAN relaxation and search for lower states of the perfect supercell, in the DFT code (190 atoms): 121 s on 8 vCPUs (AMD EPYC).", "r²SCAN relaxation and search for lower states, in the DFT code, 3 runs (190 atoms): 144 to 258 s each on 8 vCPUs (AMD EPYC 9755)."]}